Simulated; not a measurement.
{"series": "Selective deposition: HfCl₄ [hafnium tetrachloride] on a layer of each inhibitor on bare W(110)", "what_changes": "the inhibitor", "about": "These values are gathered from the members' own records, and the series may have further members that aren't given here. A pair of members is compared in the methods that have both. The methods disagree on it if two put it in opposite orders, each by more than any stated margin, and it's otherwise too close to tell if one is within that margin. Signs are counted likewise. A percentage is null where the mean size is within the margin. Agreement between methods doesn't show that they're right.", "quantities": [{"quantity": "the whole precursor's adsorption energy on the full layer, in eV", "methods_and_checks": ["Plane-wave PAW DFT on slabs in the DFT code. Learned potentials proposed the structures, r²SCAN+rVV10 converged them, and any other method is a single point on those. Energies have no zero-point terms. Each member has the fastest of its searched reactions, by transition-state theory at 250 °C and 10 Pa, so the sort can change along the series. A product can fall back until its by-product leaves, or until a further step uses it up, which is assumed to take a second. An H atom that splits off an arriving molecule on a metal is assumed not to return. The layer is one packing in a small periodic cell, on an ideal slab, and a missing molecule repeats in every cell. A real layer has a range of gaps, and boundaries and dirt, and can spread aside to make room. A co-reactant can also change it, as by hydrolysing a silane's remaining ligands. So these numbers don't say whether a real film grows. No barrier in a layer has been checked against a measurement. Forty cases on layers were searched again, from another seed and with twice the effort. In r²SCAN+rVV10, 76 bound states moved by 0.06 eV on average (5% of the binding), and three were lower by 0.2 to 0.9 eV. 126 reactions' tops moved by 0.15 eV (13% of their mean distance from the gas's level): 12 were lower by 0.2 to 1.3 eV, and 14 higher by 0.2 to 1.0. So the fastest rate at 250 °C moved over a hundredfold on 17 of 75 faces. Both searches share their potentials and their rules for sites, and can miss the same path. These are calculated steps on ideal slabs, and no forecast of whether or where a film grows, even where the methods agree. A rule that we built on such steps called 22 of 50 published cases of selective deposition rightly (44%), where always saying “no selectivity” gets 25."], "members": [{"member": "APTES [(3-aminopropyl)triethoxysilane]", "r²SCAN+rVV10": -0.5, "rev-vdW-DF2": -0.45, "optB88-vdW": -0.64}, {"member": "AcOH [acetic acid]", "r²SCAN+rVV10": -1.03, "rev-vdW-DF2": -0.8, "optB88-vdW": -1.0}, {"member": "BuCCH [1-hexyne]", "r²SCAN+rVV10": -0.44, "rev-vdW-DF2": -0.37, "optB88-vdW": -0.56}, {"member": "BuCHCH₂ [1-hexene]", "r²SCAN+rVV10": -0.52, "rev-vdW-DF2": -0.45, "optB88-vdW": -0.66}, {"member": "BuCN [pentanenitrile]", "note": "It binds more strongly beyond a barrier to its entry.", "r²SCAN+rVV10": -0.53, "rev-vdW-DF2": -0.45, "optB88-vdW": -0.63}, {"member": "BuNH₂ [butylamine]", "r²SCAN+rVV10": -0.34, "rev-vdW-DF2": -0.3, "optB88-vdW": -0.46}, {"member": "BuPO₃H₂ [butylphosphonic acid]", "r²SCAN+rVV10": -0.45, "rev-vdW-DF2": -0.4, "optB88-vdW": -0.58}, {"member": "BuSH [butanethiol]", "r²SCAN+rVV10": -0.31, "rev-vdW-DF2": -0.28, "optB88-vdW": -0.43}, {"member": "CF₃COOH [trifluoroacetic acid]", "r²SCAN+rVV10": -1.26, "rev-vdW-DF2": -0.92, "optB88-vdW": -1.15}, {"member": "CF₃C₂H₄SH [3,3,3-trifluoropropanethiol]", "r²SCAN+rVV10": -0.35, "rev-vdW-DF2": -0.26, "optB88-vdW": -0.44}, {"member": "C₆H₆ [benzene]", "r²SCAN+rVV10": -0.67, "rev-vdW-DF2": -0.52, "optB88-vdW": -0.68}, {"member": "EtI [iodoethane]", "r²SCAN+rVV10": -0.56, "rev-vdW-DF2": -0.46, "optB88-vdW": -0.61}, {"member": "EtOH [ethanol]", "r²SCAN+rVV10": -0.42, "rev-vdW-DF2": -0.38, "optB88-vdW": -0.55}, {"member": "EtSH [ethanethiol]", "r²SCAN+rVV10": -0.3, "rev-vdW-DF2": -0.26, "optB88-vdW": -0.4}, {"member": "Et₂S₂ [diethyl disulfide]", "r²SCAN+rVV10": -0.45, "rev-vdW-DF2": -0.43, "optB88-vdW": -0.62}, {"member": "HBpin [pinacolborane]", "note": "It binds more strongly beyond a barrier to its entry.", "r²SCAN+rVV10": -0.44, "rev-vdW-DF2": -0.39, "optB88-vdW": -0.58}, {"member": "HCOOH [formic acid]", "r²SCAN+rVV10": -1.64, "rev-vdW-DF2": -1.43, "optB88-vdW": -1.58}, {"member": "Hacac [acetylacetone (enol)]", "r²SCAN+rVV10": -0.41, "rev-vdW-DF2": -0.32, "optB88-vdW": -0.48}, {"member": "HexSH [hexanethiol]", "r²SCAN+rVV10": -0.27, "rev-vdW-DF2": -0.2, "optB88-vdW": -0.33}, {"member": "Hhfac [hexafluoroacetylacetone (enol)]", "r²SCAN+rVV10": -0.75, "rev-vdW-DF2": -0.48, "optB88-vdW": -0.71}, {"member": "Hthd [2,2,6,6-tetramethyl-3,5-heptanedione (enol)]", "note": "It binds more strongly beyond a barrier to its entry.", "r²SCAN+rVV10": -0.55, "rev-vdW-DF2": -0.46, "optB88-vdW": -0.67}, {"member": "IMe [1,3-dimethylimidazol-2-ylidene]", "r²SCAN+rVV10": -0.83, "rev-vdW-DF2": -0.59, "optB88-vdW": -0.72}, {"member": "IiPr [1,3-diisopropylimidazol-2-ylidene]", "r²SCAN+rVV10": -2.37, "rev-vdW-DF2": -2.07, "optB88-vdW": -2.15}, {"member": "NMe₃ [trimethylamine]", "note": "It binds more strongly beyond a barrier to its entry.", "r²SCAN+rVV10": -0.52, "rev-vdW-DF2": -0.41, "optB88-vdW": -0.56}, {"member": "OctPO₃H₂ [octylphosphonic acid]", "r²SCAN+rVV10": -0.47, "rev-vdW-DF2": -0.44, "optB88-vdW": -0.65}, {"member": "OctSH [1-octanethiol]", "r²SCAN+rVV10": -0.29, "rev-vdW-DF2": -0.26, "optB88-vdW": -0.41}, {"member": "PhCOOH [benzoic acid]", "r²SCAN+rVV10": -0.83, "rev-vdW-DF2": -0.68, "optB88-vdW": -0.92}, {"member": "PhNMe₂ [N,N-dimethylaniline]", "r²SCAN+rVV10": -1.16, "rev-vdW-DF2": -0.86, "optB88-vdW": -0.98}, {"member": "PhPO₃H₂ [phenylphosphonic acid]", "r²SCAN+rVV10": -1.51, "rev-vdW-DF2": -1.14, "optB88-vdW": -1.33}, {"member": "PhSH [benzenethiol]", "r²SCAN+rVV10": -0.83, "rev-vdW-DF2": -0.64, "optB88-vdW": -0.78}, {"member": "Si(nBu)(OH)₃ [butyltrihydroxysilane]", "r²SCAN+rVV10": -0.38, "rev-vdW-DF2": -0.35, "optB88-vdW": -0.54}, {"member": "Si(nPr)(OMe)₃ [trimethoxy(propyl)silane]", "r²SCAN+rVV10": -1.98, "rev-vdW-DF2": -1.68, "optB88-vdW": -1.96}, {"member": "Si(nPr)Cl₃ [trichloro(propyl)silane]", "r²SCAN+rVV10": -1.05, "rev-vdW-DF2": -0.86, "optB88-vdW": -0.98}, {"member": "SiH₃(nBu) [butylsilane]", "r²SCAN+rVV10": -0.36, "rev-vdW-DF2": -0.31, "optB88-vdW": -0.49}, {"member": "SiMe(NMe₂)₃ [tris(dimethylamino)(methyl)silane]", "r²SCAN+rVV10": -0.48, "rev-vdW-DF2": -0.4, "optB88-vdW": -0.58}, {"member": "SiMe₂(C₂H₄CF₃)(NMe₂) [(dimethylamino)dimethyl(3,3,3-trifluoropropyl)silane]", "r²SCAN+rVV10": -1.91, "rev-vdW-DF2": -1.57, "optB88-vdW": -1.62}, {"member": "SiMe₂(NMe₂)₂ [bis(dimethylamino)dimethylsilane]", "note": "It binds more strongly beyond a barrier to its entry.", "r²SCAN+rVV10": -0.44, "rev-vdW-DF2": -0.36, "optB88-vdW": -0.52}, {"member": "SiMe₂(nBu)(NMe₂) [butyl(dimethylamino)dimethylsilane]", "r²SCAN+rVV10": -0.54, "rev-vdW-DF2": -0.48, "optB88-vdW": -0.7}, {"member": "SiMe₂(nOct)(NMe₂) [(dimethylamino)dimethyl(octyl)silane]", "note": "It binds more strongly beyond a barrier to its entry.", "r²SCAN+rVV10": -0.54, "rev-vdW-DF2": -0.48, "optB88-vdW": -0.76}, {"member": "SiMe₂(tBu)(NMe₂) [(tert-butyl)(dimethylamino)dimethylsilane]", "note": "It binds more strongly beyond a barrier to its entry.", "r²SCAN+rVV10": -0.48, "rev-vdW-DF2": -0.45, "optB88-vdW": -0.65}, {"member": "SiMe₃(NMe₂) [(dimethylamino)trimethylsilane]", "note": "It binds more strongly beyond a barrier to its entry.", "r²SCAN+rVV10": -0.39, "rev-vdW-DF2": -0.33, "optB88-vdW": -0.52}, {"member": "SiPh(OMe)₃ [trimethoxy(phenyl)silane]", "r²SCAN+rVV10": -1.64, "rev-vdW-DF2": -1.33, "optB88-vdW": -1.44}, {"member": "benzaldehyde", "r²SCAN+rVV10": -1.62, "rev-vdW-DF2": -1.23, "optB88-vdW": -1.3}, {"member": "benzotriazole", "r²SCAN+rVV10": -1.43, "rev-vdW-DF2": -1.16, "optB88-vdW": -1.38}, {"member": "ethanedithiol [1,2-ethanedithiol]", "note": "It binds more strongly beyond a barrier to its entry.", "rev-vdW-DF2": -0.66, "optB88-vdW": -0.85}, {"member": "hexyne [3-hexyne]", "r²SCAN+rVV10": -0.48, "rev-vdW-DF2": -0.4, "optB88-vdW": -0.58}, {"member": "iPrOH [isopropanol]", "note": "It binds more strongly beyond a barrier to its entry.", "r²SCAN+rVV10": -0.38, "rev-vdW-DF2": -0.33, "optB88-vdW": -0.49}, {"member": "imidazole", "r²SCAN+rVV10": -1.15, "rev-vdW-DF2": -0.91, "optB88-vdW": -1.13}, {"member": "nPrCOOH [butanoic acid]", "r²SCAN+rVV10": -1.37, "rev-vdW-DF2": -0.91, "optB88-vdW": -1.14}, {"member": "phenol", "rev-vdW-DF2": -0.65, "optB88-vdW": -0.92}, {"member": "pyridine", "r²SCAN+rVV10": -1.07, "rev-vdW-DF2": -0.75, "optB88-vdW": -0.83}, {"member": "pyrrole", "r²SCAN+rVV10": -0.65, "rev-vdW-DF2": -0.55, "optB88-vdW": -0.76}, {"member": "thiophene", "r²SCAN+rVV10": -0.8, "rev-vdW-DF2": -0.64, "optB88-vdW": -0.85}, {"member": "toluidine [p-toluidine]", "r²SCAN+rVV10": -1.4, "rev-vdW-DF2": -1.16, "optB88-vdW": -1.32}, {"member": "triazole [1,2,4-triazole]", "r²SCAN+rVV10": -1.66, "rev-vdW-DF2": -1.52, "optB88-vdW": -1.71}]}, {"quantity": "the energy of the fastest reaction's top on the full layer, from the reactants, in eV"}, {"quantity": "the whole precursor's adsorption energy on the layer with one molecule missing, in eV", "methods_and_checks": ["Plane-wave PAW DFT on slabs in the DFT code. Learned potentials proposed the structures, r²SCAN+rVV10 converged them, and any other method is a single point on those. Energies have no zero-point terms. Each member has the fastest of its searched reactions, by transition-state theory at 250 °C and 10 Pa, so the sort can change along the series. A product can fall back until its by-product leaves, or until a further step uses it up, which is assumed to take a second. An H atom that splits off an arriving molecule on a metal is assumed not to return. The layer is one packing in a small periodic cell, on an ideal slab, and a missing molecule repeats in every cell. A real layer has a range of gaps, and boundaries and dirt, and can spread aside to make room. A co-reactant can also change it, as by hydrolysing a silane's remaining ligands. So these numbers don't say whether a real film grows. No barrier in a layer has been checked against a measurement. Forty cases on layers were searched again, from another seed and with twice the effort. In r²SCAN+rVV10, 76 bound states moved by 0.06 eV on average (5% of the binding), and three were lower by 0.2 to 0.9 eV. 126 reactions' tops moved by 0.15 eV (13% of their mean distance from the gas's level): 12 were lower by 0.2 to 1.3 eV, and 14 higher by 0.2 to 1.0. So the fastest rate at 250 °C moved over a hundredfold on 17 of 75 faces. Both searches share their potentials and their rules for sites, and can miss the same path. These are calculated steps on ideal slabs, and no forecast of whether or where a film grows, even where the methods agree. A rule that we built on such steps called 22 of 50 published cases of selective deposition rightly (44%), where always saying “no selectivity” gets 25."], "members": [{"member": "APTES [(3-aminopropyl)triethoxysilane]", "r²SCAN+rVV10": -3.29, "rev-vdW-DF2": -2.94, "optB88-vdW": -2.98}, {"member": "AcOH [acetic acid]", "note": "The full layer's own pose binds less well without the missing molecule.", "r²SCAN+rVV10": -0.37, "rev-vdW-DF2": -0.32, "optB88-vdW": -0.47}, {"member": "BuCCH [1-hexyne]", "r²SCAN+rVV10": -0.4, "rev-vdW-DF2": -0.32, "optB88-vdW": -0.5}, {"member": "BuCHCH₂ [1-hexene]", "note": "It binds more strongly beyond a barrier to its entry.", "r²SCAN+rVV10": -0.65, "rev-vdW-DF2": -0.56, "optB88-vdW": -0.77}, {"member": "BuCN [pentanenitrile]", "r²SCAN+rVV10": -2.48, "rev-vdW-DF2": -2.15, "optB88-vdW": -2.17}, {"member": "BuNH₂ [butylamine]", "r²SCAN+rVV10": -0.43, "rev-vdW-DF2": -0.37, "optB88-vdW": -0.56}, {"member": "BuPO₃H₂ [butylphosphonic acid]", "r²SCAN+rVV10": -0.53, "rev-vdW-DF2": -0.43, "optB88-vdW": -0.65}, {"member": "BuSH [butanethiol]", "r²SCAN+rVV10": -0.44, "rev-vdW-DF2": -0.37, "optB88-vdW": -0.59}, {"member": "CF₃COOH [trifluoroacetic acid]", "r²SCAN+rVV10": -1.57, "rev-vdW-DF2": -1.14, "optB88-vdW": -1.23}, {"member": "CF₃C₂H₄SH [3,3,3-trifluoropropanethiol]", "r²SCAN+rVV10": -0.39, "rev-vdW-DF2": -0.3, "optB88-vdW": -0.51}, {"member": "C₆H₆ [benzene]", "r²SCAN+rVV10": -2.81, "rev-vdW-DF2": -2.45, "optB88-vdW": -2.54}, {"member": "EtI [iodoethane]", "r²SCAN+rVV10": -2.01, "rev-vdW-DF2": -1.67, "optB88-vdW": -1.61}, {"member": "EtOH [ethanol]", "note": "It binds more strongly beyond a barrier to its entry.", "r²SCAN+rVV10": -0.39, "rev-vdW-DF2": -0.33, "optB88-vdW": -0.5}, {"member": "EtSH [ethanethiol]", "note": "It binds more strongly beyond a barrier to its entry.", "r²SCAN+rVV10": -0.54, "rev-vdW-DF2": -0.34, "optB88-vdW": -0.49}, {"member": "Et₂S₂ [diethyl disulfide]", "note": "It binds more strongly beyond a barrier to its entry.", "r²SCAN+rVV10": -0.61, "rev-vdW-DF2": -0.5, "optB88-vdW": -0.71}, {"member": "HBpin [pinacolborane]", "r²SCAN+rVV10": -3.06, "rev-vdW-DF2": -2.7, "optB88-vdW": -2.8}, {"member": "HCOOH [formic acid]", "r²SCAN+rVV10": -1.96, "rev-vdW-DF2": -1.55, "optB88-vdW": -1.75}, {"member": "Hacac [acetylacetone (enol)]", "r²SCAN+rVV10": -3.0, "rev-vdW-DF2": -2.57, "optB88-vdW": -2.6}, {"member": "HexSH [hexanethiol]", "r²SCAN+rVV10": -0.47, "rev-vdW-DF2": -0.44, "optB88-vdW": -0.65}, {"member": "Hhfac [hexafluoroacetylacetone (enol)]", "r²SCAN+rVV10": -2.49, "rev-vdW-DF2": -2.04, "optB88-vdW": -2.05}, {"member": "Hthd [2,2,6,6-tetramethyl-3,5-heptanedione (enol)]", "r²SCAN+rVV10": -3.28, "rev-vdW-DF2": -2.91, "optB88-vdW": -2.95}, {"member": "IMe [1,3-dimethylimidazol-2-ylidene]", "note": "The full layer's own pose binds less well without the missing molecule.", "r²SCAN+rVV10": -0.66, "rev-vdW-DF2": -0.58, "optB88-vdW": -0.77}, {"member": "IiPr [1,3-diisopropylimidazol-2-ylidene]", "r²SCAN+rVV10": -3.27, "rev-vdW-DF2": -2.89, "optB88-vdW": -2.94}, {"member": "NMe₃ [trimethylamine]", "r²SCAN+rVV10": -0.56, "rev-vdW-DF2": -0.48, "optB88-vdW": -0.66}, {"member": "OctPO₃H₂ [octylphosphonic acid]", "r²SCAN+rVV10": -0.39, "rev-vdW-DF2": -0.35, "optB88-vdW": -0.5}, {"member": "OctSH [1-octanethiol]", "r²SCAN+rVV10": -0.34, "rev-vdW-DF2": -0.22, "optB88-vdW": -0.42}, {"member": "PhCOOH [benzoic acid]", "r²SCAN+rVV10": -3.54, "rev-vdW-DF2": -3.14, "optB88-vdW": -3.18}, {"member": "PhNMe₂ [N,N-dimethylaniline]", "r²SCAN+rVV10": -3.53, "rev-vdW-DF2": -3.16, "optB88-vdW": -3.23}, {"member": "PhPO₃H₂ [phenylphosphonic acid]", "r²SCAN+rVV10": -3.18, "rev-vdW-DF2": -2.73, "optB88-vdW": -2.76}, {"member": "PhSH [benzenethiol]", "r²SCAN+rVV10": -3.19, "rev-vdW-DF2": -2.85, "optB88-vdW": -2.84}, {"member": "Si(nBu)(OH)₃ [butyltrihydroxysilane]", "r²SCAN+rVV10": -0.4, "rev-vdW-DF2": -0.32, "optB88-vdW": -0.54}, {"member": "Si(nPr)(OMe)₃ [trimethoxy(propyl)silane]", "r²SCAN+rVV10": -2.69, "rev-vdW-DF2": -2.34, "optB88-vdW": -2.39}, {"member": "Si(nPr)Cl₃ [trichloro(propyl)silane]", "r²SCAN+rVV10": -3.07, "rev-vdW-DF2": -2.73, "optB88-vdW": -2.75}, {"member": "SiH₃(nBu) [butylsilane]", "r²SCAN+rVV10": -0.65, "optB88-vdW": -0.85}, {"member": "SiMe(NMe₂)₃ [tris(dimethylamino)(methyl)silane]", "r²SCAN+rVV10": -3.25, "rev-vdW-DF2": -2.86, "optB88-vdW": -2.94}, {"member": "SiMe₂(C₂H₄CF₃)(NMe₂) [(dimethylamino)dimethyl(3,3,3-trifluoropropyl)silane]", "r²SCAN+rVV10": -2.97, "rev-vdW-DF2": -2.58, "optB88-vdW": -2.63}, {"member": "SiMe₂(NMe₂)₂ [bis(dimethylamino)dimethylsilane]", "r²SCAN+rVV10": -2.94, "rev-vdW-DF2": -2.58, "optB88-vdW": -2.58}, {"member": "SiMe₂(nBu)(NMe₂) [butyl(dimethylamino)dimethylsilane]", "note": "It binds more strongly beyond a barrier to its entry.", "r²SCAN+rVV10": -0.59, "rev-vdW-DF2": -0.51, "optB88-vdW": -0.71}, {"member": "SiMe₂(nOct)(NMe₂) [(dimethylamino)dimethyl(octyl)silane]", "r²SCAN+rVV10": -2.61, "rev-vdW-DF2": -2.23, "optB88-vdW": -2.26}, {"member": "SiMe₂(tBu)(NMe₂) [(tert-butyl)(dimethylamino)dimethylsilane]", "r²SCAN+rVV10": -3.41, "rev-vdW-DF2": -3.01, "optB88-vdW": -3.09}, {"member": "SiMe₃(NMe₂) [(dimethylamino)trimethylsilane]", "r²SCAN+rVV10": -3.66, "rev-vdW-DF2": -3.3, "optB88-vdW": -3.37}, {"member": "SiPh(OMe)₃ [trimethoxy(phenyl)silane]", "r²SCAN+rVV10": -3.14, "rev-vdW-DF2": -2.76, "optB88-vdW": -2.77}, {"member": "benzaldehyde", "r²SCAN+rVV10": -2.98, "rev-vdW-DF2": -2.63, "optB88-vdW": -2.64}, {"member": "benzotriazole", "r²SCAN+rVV10": -3.23, "rev-vdW-DF2": -2.88, "optB88-vdW": -2.9}, {"member": "ethanedithiol [1,2-ethanedithiol]", "r²SCAN+rVV10": -2.64, "rev-vdW-DF2": -2.33, "optB88-vdW": -2.3}, {"member": "hexyne [3-hexyne]", "r²SCAN+rVV10": -0.62, "rev-vdW-DF2": -0.53, "optB88-vdW": -0.73}, {"member": "iPrOH [isopropanol]", "r²SCAN+rVV10": -0.37, "rev-vdW-DF2": -0.31, "optB88-vdW": -0.47}, {"member": "imidazole", "r²SCAN+rVV10": -1.46, "rev-vdW-DF2": -1.11, "optB88-vdW": -1.27}, {"member": "nPrCOOH [butanoic acid]", "r²SCAN+rVV10": -2.08, "rev-vdW-DF2": -1.71, "optB88-vdW": -1.97}, {"member": "phenol", "r²SCAN+rVV10": -2.73, "rev-vdW-DF2": -2.3, "optB88-vdW": -2.27}, {"member": "pyridine", "r²SCAN+rVV10": -2.24, "rev-vdW-DF2": -1.9, "optB88-vdW": -2.07}, {"member": "pyrrole", "r²SCAN+rVV10": -1.4, "rev-vdW-DF2": -1.12, "optB88-vdW": -1.24}, {"member": "thiophene", "r²SCAN+rVV10": -2.65, "rev-vdW-DF2": -2.31, "optB88-vdW": -2.29}, {"member": "toluidine [p-toluidine]", "r²SCAN+rVV10": -3.63, "rev-vdW-DF2": -3.23, "optB88-vdW": -3.23}, {"member": "triazole [1,2,4-triazole]", "r²SCAN+rVV10": -3.39, "rev-vdW-DF2": -3.04, "optB88-vdW": -3.03}]}, {"quantity": "the energy of the fastest reaction's top on the layer with one molecule missing, from the reactants, in eV"}]}